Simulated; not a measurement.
{"subject": "Diffusion of S along the coincidence interface of Rh(111) with TiN(001)", "series": ["Solutes and the host's own atoms diffusing along the coincidence interface of Rh(111) with TiN(001), in which the moving element changes", "Diffusion of S along interfaces of Rh (fcc), in which the liner or cap changes"], "method": "Plane-wave PAW r²SCAN, at a cutoff of 510 eV, with no spin–orbit coupling, zero-point energy, tunnelling or entropy. The periodic cell has 184 sites and one defect, 9.7 Å from its images. Its size is fixed, as are the atoms at its second interface, 13.3 Å away through the Rh and 8.7 Å on the other side. The perfect crystal's cell has 108 sites, and meshes that are about as dense. A learned potential proposed the defect's forms and the hops between them, some of several atoms at once, from 4.5 Å into the Rh, where heights are negative, to 1.0 Å beyond the interface. The guest wasn't tried on the sites of the TiN or inside that, where it may lie lower. An optimiser of ours then relaxed on r²SCAN's forces the forms that might be lowest, and the forms and saddles of the lowest routes, aiming at 0.03 eV/Å, on 4 k-points and with a Gaussian smearing of 0.25 eV. Those runs had no spin. It passed by those of the host's hops that the potential, corrected by the case's DFT results, put about 0.3 eV or more under their route's top. Hops in which atoms pass from site to site in a ring round the cell were left out. Each relaxed hop was traced from end to end, in steps that move no atom by more than about 1 Å, so a short one may have no points but its ends and its top. No frequencies were calculated. Each energy is a single point on 25 k-points, with a search for lower electronic states, extrapolated from a smearing of 0.15 eV. There the program solves a few k-points and interpolates to the rest, and the search's trials take a coarser mesh. The other methods are such single points on r²SCAN's deciding structures, on 25 k-points, scaled to their own volume of Rh: PBEsol (480 eV, lengths × 0.9943) and RPBE (480 eV, lengths × 1.0142). Lengths, charges and moments are r²SCAN's. A route is a chain of hops that carries S on without end, at least partly along the named direction, and its migration barrier is its highest point over that defect's lowest form. A guest and its vacancy or extra atom travel together, within about half the cell's width, so routes on which they part are left out. Each activation energy counts from the lowest state in its own cell, so where the interface binds the mover it can have a higher one than the crystal and still carry more. An activation energy adds the cost of forming that defect from the lowest state of S in the same cell, with the host's atoms taken from or given to the perfect crystal.", "known_errors": "In random cases without a gap, a second search, twice as hard and on another potential, changed the easiest direction's value by 0.03 eV on average (2% of the mean value), and by over 0.1 eV in 4 of 32, and the other direction's by 0.02 eV on average (1% of the mean value), and by over 0.1 eV in 3 of 32. In tests, mostly of metals' grain boundaries, a new search in a cell of about twice the area changed the easiest direction's value by 0.15 eV on average (8% of the mean value), and by over 0.1 eV in 7 of 12, and the other direction's by 0.13 eV on average (6% of the mean value), and by over 0.1 eV in 3 of 11. One ordered boundary or interface at 0 K isn't a real one, which is more disordered and has many routes.", "lab_check": "This sort missed its lab check, of activation energies along wires' interfaces. Differences between liners or caps were off by 0.39 eV, or 128% of their measured size. Real liners and caps are often amorphous, and ours are crystals.", "clean_interface": {"method": "r²SCAN", "surface_cells_of_wire_and_partner": [16, 11], "angle_between_their_shortest_lattice_vectors_deg": 4.3, "wire_strain_percent": 0, "partner_principal_strains_percent": [2.4, -0.8], "wire_thickness_A": 13.3, "partner_thickness_A": 8.7, "wire_atoms_in_a_full_layer": 16, "wire_atoms_added_at_the_interface": 0, "wires_outer_layers": [{"atoms": 16, "spacing_from_the_partners_first_layer_A": 2.33}], "pairs_across_the_interface": {"Rh-N": {"shortest_A": 2.12, "within_2.56_A": {"pairs_per_nm2": 5.0, "mean_A": 2.19}}, "Rh-Ti": {"shortest_A": 2.45, "within_3.62_A": {"pairs_per_nm2": 45.0, "mean_A": 2.95}}}, "work_of_separation_J_m2": 2.17, "work_of_parting_one_layer_within_the_wire_J_m2": 3.82, "found_by": "learned potentials' searches over translations and the number of the wire's atoms, with the lowest forms relaxed in r²SCAN. The orientation and termination were chosen, and the interface was kept sharp."}, "in_the_perfect_crystal": [{"defect": "S on a site", "searched": {"PET-MAD": {"starts": 5, "forms": 1}, "r²SCAN": {"forms": 1}}, "forms": [{"form": "A", "S": {"neighbours_A": {"Rh": [2.34, 2.34, 2.34, 2.34]}, "next_atom_beyond_those_A": 2.76, "Voronoi_volume_A3": 13.6, "from_the_nearest_Rh_site_A": 0.58, "Bader_charge_e": -0.33}, "over_the_lowest_form_eV": {"r²SCAN": 0.0}}], "lowest_form_over_the_lowest_state_of_S_here_eV": {"r²SCAN": 0.0, "PBEsol": 0.0, "RPBE": 0.0}}, {"defect": "S in place of Rh, with one Rh vacancy", "searched": {"PET-MAD": {"starts": 20, "forms": 13, "paths": 156}, "r²SCAN": {"forms": 2, "paths": 8, "further_tops_looked_at": 1}}, "forms": [{"form": "A", "S": {"neighbours_A": {"Rh": [2.31, 2.31, 2.32, 2.32]}, "next_atom_beyond_those_A": 2.85, "Voronoi_volume_A3": 15.9, "from_the_nearest_Rh_site_A": 0.9, "Bader_charge_e": -0.32}, "emptiest_Rh_site_before_it_was_emptied": {"neighbours_A": {"Rh": [2.69, 2.69, 2.69, 2.69, 2.69, 2.69, 2.69, 2.69, 2.69, 2.69, 2.69, 2.69]}, "next_atom_beyond_those_A": 3.8, "Voronoi_volume_A3": 13.7}, "nearest_atom_to_that_site_now_A": 1.79, "S_to_that_A": 1.79, "over_the_lowest_form_eV": {"r²SCAN": 0.0}}, {"form": "B", "S": {"neighbours_A": {"Rh": [2.29, 2.3, 2.43, 2.45]}, "next_atom_beyond_those_A": 2.74, "Voronoi_volume_A3": 14.9, "from_the_nearest_Rh_site_A": 0.53, "Bader_charge_e": -0.34}, "emptiest_Rh_site_before_it_was_emptied": {"neighbours_A": {"Rh": [2.69, 2.69, 2.69, 2.69, 2.69, 2.69, 2.69, 2.69, 2.69, 2.69, 2.69, 2.69]}, "next_atom_beyond_those_A": 3.8, "Voronoi_volume_A3": 13.7}, "nearest_atom_to_that_site_now_A": 2.56, "S_to_that_A": 2.56, "over_the_lowest_form_eV": {"r²SCAN": 0.26}}], "lowest_form_over_the_lowest_state_of_S_here_eV": {"r²SCAN": 1.12, "PBEsol": 1.4, "RPBE": 1.12}, "main_hops": [{"hop": 1, "between_forms": ["B", "A"], "atoms_that_move_A": [["S", 1.69]], "S_at_the_top": {"neighbours_A": {"Rh": [2.27, 2.32, 2.45, 2.57, 2.66, 2.82, 2.86]}, "next_atom_beyond_those_A": 2.94, "Voronoi_volume_A3": 15.0, "Bader_charge_e": -0.35}, "top_over_its_two_ends_eV": {"r²SCAN": [0.0, 0.26]}, "top_over_the_lowest_form_eV": {"r²SCAN": 0.26}}, {"hop": 2, "between_forms": ["B", "A"], "atoms_that_move_A": [["Rh", 2.6]], "Rh_at_the_top": {"neighbours_A": {"S": [2.23], "Rh": [2.47, 2.56, 2.64, 2.64, 2.84]}, "next_atom_beyond_those_A": 3.09, "Voronoi_volume_A3": 17.2, "Bader_charge_e": 0.13}, "top_over_its_two_ends_eV": {"r²SCAN": [0.79, 1.05]}, "top_over_the_lowest_form_eV": {"r²SCAN": 1.05}}], "lowest_route_in_any_direction": {"hops_in_a_repeat": 6, "repeat_A": 2.69, "highest_hop": 2, "migration_barrier_eV": {"r²SCAN": 1.05, "PBEsol": 1.11, "RPBE": 0.96}}}, {"defect": "S as an interstitial, or on a site beside an interstitial Rh atom", "searched": {"PET-MAD": {"starts": 45, "forms": 3, "paths": 24}, "r²SCAN": {"forms": 2, "paths": 1}}, "forms": [{"form": "A", "S": {"neighbours_A": {"Rh": [2.13, 2.13, 2.13, 2.13, 2.13, 2.13]}, "next_atom_beyond_those_A": 3.34, "Voronoi_volume_A3": 9.7, "from_the_nearest_Rh_site_A": 1.9, "Bader_charge_e": -0.2}, "over_the_lowest_form_eV": {"r²SCAN": 0.0}}, {"form": "B", "S": {"neighbours_A": {"Rh": [2.04, 2.04, 2.04, 2.04]}, "next_atom_beyond_those_A": 3.17, "Voronoi_volume_A3": 11.7, "from_the_nearest_Rh_site_A": 1.64, "Bader_charge_e": -0.05}, "over_the_lowest_form_eV": {"r²SCAN": 1.39}}], "lowest_form_over_the_lowest_state_of_S_here_eV": {"r²SCAN": 0.86, "PBEsol": 1.03, "RPBE": 0.73}, "main_hops": [{"hop": 1, "between_forms": ["B", "A"], "atoms_that_move_A": [["S", 1.64]], "S_at_the_top": {"neighbours_A": {"Rh": [2.01, 2.01, 2.02, 2.27]}, "next_atom_beyond_those_A": 2.66, "Voronoi_volume_A3": 10.9, "Bader_charge_e": -0.14}, "top_over_its_two_ends_eV": {"r²SCAN": [0.48, 1.87]}, "top_over_the_lowest_form_eV": {"r²SCAN": 1.87}}], "lowest_route_in_any_direction": {"hops_in_a_repeat": 2, "repeat_A": 2.69, "highest_hop": 1, "migration_barrier_eV": {"r²SCAN": 1.87, "PBEsol": 1.97, "RPBE": 1.74}}}], "at_the_interface": [{"defect": "S on a site", "searched": {"PET-MAD": {"starts": 48, "forms": 32}, "r²SCAN": {"forms": 4}}, "forms": [{"form": "A", "S": {"height_A": -1.59, "neighbours_A": {"Rh": [2.32, 2.47, 2.48, 2.51, 2.6, 2.62, 2.86, 2.89, 3.0], "Ti": [2.82]}, "next_atom_beyond_those_A": 3.35, "Voronoi_volume_A3": 14.1, "from_the_nearest_Rh_site_A": 0.4, "Bader_charge_e": -0.56}, "over_the_lowest_form_eV": {"r²SCAN": 0.0}}, {"form": "B", "S": {"height_A": -1.53, "neighbours_A": {"Rh": [2.34, 2.38, 2.47, 2.5, 2.6, 2.66, 2.76, 2.94], "Ti": [2.78]}, "next_atom_beyond_those_A": 3.11, "Voronoi_volume_A3": 13.9, "from_the_nearest_Rh_site_A": 0.44, "Bader_charge_e": -0.56}, "over_the_lowest_form_eV": {"r²SCAN": 0.09}}], "lowest_form_over_the_lowest_state_of_S_here_eV": {"r²SCAN": 0.0, "PBEsol": 0.0, "RPBE": 0.0}}, {"defect": "S in place of Rh, with one Rh vacancy", "searched": {"PET-MAD": {"starts": 320, "forms": 330, "paths": 394}, "r²SCAN": {"forms": 27, "paths": 19, "further_tops_looked_at": 15}}, "forms": [{"form": "A", "S": {"height_A": -1.61, "neighbours_A": {"Rh": [2.26, 2.27, 2.32, 2.34, 2.47, 2.57], "Ti": [2.77]}, "next_atom_beyond_those_A": 2.91, "Voronoi_volume_A3": 12.7, "from_the_nearest_Rh_site_A": 0.5, "Bader_charge_e": -0.47}, "emptiest_Rh_site_before_it_was_emptied": {"height_A": -1.32, "neighbours_A": {"Ti": [2.48, 3.29], "Rh": [2.62, 2.63, 2.66, 2.66, 2.67, 2.68, 2.68, 2.68, 2.69], "N": [2.99, 3.14]}, "next_atom_beyond_those_A": 3.67, "Voronoi_volume_A3": 13.8}, "nearest_atom_to_that_site_now_A": 2.11, "S_to_that_A": 2.58, "host_atoms_well_off_their_sites": 1, "over_the_lowest_form_eV": {"r²SCAN": 0.0}}, {"form": "B", "S": {"height_A": -1.57, "neighbours_A": {"Rh": [2.27, 2.39, 2.42, 2.43, 2.52]}, "next_atom_beyond_those_A": 2.79, "Voronoi_volume_A3": 14.1, "from_the_nearest_Rh_site_A": 0.48, "Bader_charge_e": -0.53}, "emptiest_Rh_site_before_it_was_emptied": {"height_A": -1.3, "neighbours_A": {"Ti": [2.45], "Rh": [2.65, 2.65, 2.65, 2.66, 2.67, 2.67, 2.69, 2.7, 2.73]}, "next_atom_beyond_those_A": 3.04, "Voronoi_volume_A3": 14.0}, "nearest_atom_to_that_site_now_A": 2.23, "S_to_that_A": 2.48, "over_the_lowest_form_eV": {"r²SCAN": 0.12}}, {"form": "C", "S": {"height_A": -1.51, "neighbours_A": {"Rh": [2.32, 2.34, 2.36, 2.54, 2.68, 2.85], "Ti": [2.73]}, "next_atom_beyond_those_A": 3.02, "Voronoi_volume_A3": 15.0, "from_the_nearest_Rh_site_A": 0.49, "Bader_charge_e": -0.53}, "emptiest_Rh_site_before_it_was_emptied": {"height_A": -1.24, "neighbours_A": {"Ti": [2.54], "Rh": [2.63, 2.66, 2.67, 2.67, 2.68, 2.68, 2.69, 2.71, 2.71], "N": [2.82]}, "next_atom_beyond_those_A": 3.24, "Voronoi_volume_A3": 14.0}, "nearest_atom_to_that_site_now_A": 2.35, "S_to_that_A": 2.35, "over_the_lowest_form_eV": {"r²SCAN": 0.35}}, {"form": "D", "S": {"height_A": -1.46, "neighbours_A": {"Rh": [2.4, 2.4, 2.48, 2.59, 2.69, 2.74, 2.76, 2.99], "Ti": [2.67]}, "next_atom_beyond_those_A": 3.02, "Voronoi_volume_A3": 14.8, "from_the_nearest_Rh_site_A": 0.28, "Bader_charge_e": -0.56}, "emptiest_Rh_site_before_it_was_emptied": {"height_A": -1.21, "neighbours_A": {"Ti": [2.59, 2.95], "Rh": [2.62, 2.64, 2.65, 2.66, 2.68, 2.68, 2.69, 2.73, 2.82], "N": [2.81, 3.1]}, "next_atom_beyond_those_A": 3.71, "Voronoi_volume_A3": 13.9}, "nearest_atom_to_that_site_now_A": 2.45, "S_to_that_A": 2.45, "over_the_lowest_form_eV": {"r²SCAN": 0.54}}, {"form": "E", "S": {"height_A": -1.59, "neighbours_A": {"Rh": [2.31, 2.41, 2.43, 2.47, 2.52, 2.56], "Ti": [2.6]}, "next_atom_beyond_those_A": 2.88, "Voronoi_volume_A3": 13.8, "from_the_nearest_Rh_site_A": 0.39, "Bader_charge_e": -0.56}, "emptiest_Rh_site_before_it_was_emptied": {"height_A": -1.24, "neighbours_A": {"Ti": [2.48, 3.14], "Rh": [2.63, 2.63, 2.64, 2.68, 2.68, 2.69, 2.69, 2.73, 2.76], "N": [2.91]}, "next_atom_beyond_those_A": 3.26, "Voronoi_volume_A3": 14.0}, "nearest_atom_to_that_site_now_A": 2.53, "S_to_that_A": 2.62, "over_the_lowest_form_eV": {"r²SCAN": 0.56}}, {"form": "F", "S": {"height_A": -1.59, "neighbours_A": {"Rh": [2.27, 2.34, 2.37, 2.39, 2.44]}, "next_atom_beyond_those_A": 2.69, "Voronoi_volume_A3": 13.7, "from_the_nearest_Rh_site_A": 0.49, "Bader_charge_e": -0.49}, "emptiest_Rh_site_before_it_was_emptied": {"height_A": -1.24, "neighbours_A": {"Ti": [2.54], "Rh": [2.63, 2.66, 2.67, 2.67, 2.68, 2.68, 2.69, 2.71, 2.71], "N": [2.82]}, "next_atom_beyond_those_A": 3.24, "Voronoi_volume_A3": 14.0}, "nearest_atom_to_that_site_now_A": 2.49, "S_to_that_A": 2.58, "over_the_lowest_form_eV": {"r²SCAN": 0.6}}], "lowest_form_over_the_lowest_state_of_S_here_eV": {"r²SCAN": 0.4, "PBEsol": 0.35, "RPBE": 0.36}, "main_hops": [{"hop": 1, "between_forms": ["C", "E"], "atoms_that_move_A": [["S", 2.26]], "S_at_the_top": {"height_A": -1.22, "neighbours_A": {"Rh": [2.28, 2.29, 2.33]}, "next_atom_beyond_those_A": 2.57, "Voronoi_volume_A3": 16.2, "Bader_charge_e": -0.6}, "top_over_its_two_ends_eV": {"r²SCAN": [0.52, 0.31]}, "top_over_the_lowest_form_eV": {"r²SCAN": 0.88}}, {"hop": 2, "between_forms": ["one that isn't listed", "one that isn't listed"], "atoms_that_move_A": [["Rh", 1.66], ["S", 0.9]], "S_at_the_top": {"height_A": -1.52, "neighbours_A": {"Rh": [2.38, 2.4, 2.43, 2.45, 2.45, 2.61, 2.66, 2.75], "Ti": [2.83], "N": [3.08]}, "next_atom_beyond_those_A": 3.46, "Voronoi_volume_A3": 13.2, "Bader_charge_e": -0.55}, "top_over_the_lowest_form_eV": {"r²SCAN": 1.12}}, {"hop": 3, "between_forms": ["D", "F"], "atoms_that_move_A": [["Rh", 2.47]], "Rh_at_the_top": {"height_A": -1.24, "neighbours_A": {"S": [2.21], "Ti": [2.52], "Rh": [2.59, 2.67, 2.72, 2.78, 2.95], "N": [2.89]}, "next_atom_beyond_those_A": 3.15, "Voronoi_volume_A3": 16.7, "Bader_charge_e": -0.17}, "top_over_its_two_ends_eV": {"r²SCAN": [0.62, 0.56]}, "top_over_the_lowest_form_eV": {"r²SCAN": 1.16}}, {"hop": 4, "between_forms": ["one that isn't listed", "one that isn't listed"], "atoms_that_move_A": [["Rh", 2.73]], "Rh_at_the_top": {"height_A": -0.88, "neighbours_A": {"N": [2.25], "S": [2.36], "Ti": [2.45, 2.71], "Rh": [2.5, 2.71]}, "next_atom_beyond_those_A": 2.98, "Voronoi_volume_A3": 16.0, "Bader_charge_e": -0.06}, "top_over_the_lowest_form_eV": {"r²SCAN": 1.18}}], "lowest_route_along_[-101]": {"hops_in_a_repeat": 23, "repeat_A": {"[-101]": 2.69, "[1-21]": 9.31}, "highest_hop": 4, "migration_barrier_eV": {"r²SCAN": 1.18, "PBEsol": 1.42, "RPBE": 1.07}}, "lowest_route_along_[1-21]": {"hops_in_a_repeat": 23, "repeat_A": {"[-101]": 2.69, "[1-21]": 9.31}, "highest_hop": 4, "migration_barrier_eV": {"r²SCAN": 1.18, "PBEsol": 1.42, "RPBE": 1.07}}}, {"defect": "S as an interstitial, or on a site beside an interstitial Rh atom", "searched": {"PET-MAD": {"starts": 348, "forms": 96, "paths": 681}, "r²SCAN": {"forms": 8, "paths": 7, "further_tops_looked_at": 3}}, "forms": [{"form": "A", "S": {"height_A": -2.09, "neighbours_A": {"Rh": [2.13, 2.17, 2.18, 2.19, 2.21, 2.22]}, "next_atom_beyond_those_A": 3.16, "Voronoi_volume_A3": 10.4, "from_the_nearest_Rh_site_A": 1.78, "Bader_charge_e": -0.28}, "over_the_lowest_form_eV": {"r²SCAN": 0.0}}, {"form": "B", "S": {"height_A": -2.1, "neighbours_A": {"Rh": [2.13, 2.17, 2.19, 2.19, 2.2, 2.23]}, "next_atom_beyond_those_A": 3.12, "Voronoi_volume_A3": 10.4, "from_the_nearest_Rh_site_A": 1.7, "Bader_charge_e": -0.28}, "over_the_lowest_form_eV": {"r²SCAN": 0.06}}, {"form": "C", "S": {"height_A": -2.22, "neighbours_A": {"Rh": [2.11, 2.15, 2.16, 2.16, 2.19, 2.19]}, "next_atom_beyond_those_A": 3.22, "Voronoi_volume_A3": 10.1, "from_the_nearest_Rh_site_A": 1.83, "Bader_charge_e": -0.25}, "over_the_lowest_form_eV": {"r²SCAN": 0.43}}, {"form": "D", "S": {"height_A": -2.5, "neighbours_A": {"Rh": [2.05, 2.07, 2.07, 2.09]}, "next_atom_beyond_those_A": 2.99, "Voronoi_volume_A3": 11.9, "from_the_nearest_Rh_site_A": 1.58, "Bader_charge_e": -0.14}, "over_the_lowest_form_eV": {"r²SCAN": 0.92}}], "lowest_form_over_the_lowest_state_of_S_here_eV": {"r²SCAN": 0.75, "PBEsol": 0.87, "RPBE": 0.53}, "main_hops": [{"hop": 1, "between_forms": ["A", "one that isn't listed"], "atoms_that_move_A": [["S", 1.79]], "S_at_the_top": {"height_A": -2.33, "neighbours_A": {"Rh": [2.04, 2.04, 2.07]}, "next_atom_beyond_those_A": 2.33, "Voronoi_volume_A3": 11.2, "Bader_charge_e": -0.24}, "top_over_the_lowest_form_eV": {"r²SCAN": 1.3}}, {"hop": 2, "between_forms": ["D", "C"], "atoms_that_move_A": [["S", 1.65]], "S_at_the_top": {"height_A": -2.38, "neighbours_A": {"Rh": [2.04, 2.05, 2.06]}, "next_atom_beyond_those_A": 2.34, "Voronoi_volume_A3": 11.1, "Bader_charge_e": -0.23}, "top_over_its_two_ends_eV": {"r²SCAN": [0.47, 0.97]}, "top_over_the_lowest_form_eV": {"r²SCAN": 1.4}}], "lowest_route_along_[-101]": {"hops_in_a_repeat": 7, "repeat_A": {"[-101]": 2.69, "[1-21]": 9.31}, "highest_hop": 2, "migration_barrier_eV": {"r²SCAN": 1.4, "PBEsol": 1.54, "RPBE": 1.26}}, "lowest_route_along_[1-21]": {"hops_in_a_repeat": 7, "repeat_A": {"[-101]": 2.69, "[1-21]": 9.31}, "highest_hop": 2, "migration_barrier_eV": {"r²SCAN": 1.4, "PBEsol": 1.54, "RPBE": 1.26}}}], "result": {"in the perfect crystal": {"carried_in_r²SCAN_by": "S in place of Rh, with one Rh vacancy", "activation_energy_eV": {"r²SCAN": 2.17, "PBEsol": 2.51, "RPBE": 2.08}}, "along [-101]": {"carried_in_r²SCAN_by": "S in place of Rh, with one Rh vacancy", "activation_energy_eV": {"r²SCAN": 1.57, "PBEsol": 1.76, "RPBE": 1.43}}, "along [1-21]": {"carried_in_r²SCAN_by": "S in place of Rh, with one Rh vacancy", "activation_energy_eV": {"r²SCAN": 1.57, "PBEsol": 1.76, "RPBE": 1.43}}, "segregation_energy_eV_negative_if_bound": {"r²SCAN": -1.19, "PBEsol": -1.34, "RPBE": -1.11}, "easiest_top_over_the_lowest_state_in_the_perfect_crystal_eV": {"r²SCAN": 0.39, "PBEsol": 0.42, "RPBE": 0.32}, "easiest_direction_less_the_perfect_crystal_eV": {"r²SCAN": -0.6, "PBEsol": -0.74, "RPBE": -0.64}, "agreement": "The methods agree on the sign. In r²SCAN, PBEsol and RPBE the activation energy is lower along the interface. They span 0.14 eV, or 19% of the largest.", "with_the_segregation_energy_counted": {"about": "That difference plus the segregation energy is the change in the activation energy of the flux of S, while it's dilute and in equilibrium with the perfect crystal. A strongly bound one soon fills its sites, and then gains less.", "easiest_direction_less_the_perfect_crystal_eV": {"r²SCAN": -1.78, "PBEsol": -2.08, "RPBE": -1.76}, "agreement": "The methods agree on the sign. In r²SCAN, PBEsol and RPBE that flux has a lower activation energy along the interface. They span 0.32 eV, or 15% of the largest."}, "log10_rates": {"about": "The common logarithm of (kT/h) exp(−E/kT), per second, with that activation energy as E. The prefactor is assumed, and entropies and correlation are left out, so it may be off by a few powers of ten.", "at_100_C": {"easiest direction": {"r²SCAN": -8.3, "PBEsol": -10.9, "RPBE": -6.4, "spread": 4.5}, "perfect crystal": {"r²SCAN": -16.4, "PBEsol": -21.0, "RPBE": -15.2, "spread": 5.8}}, "at_400_C": {"easiest direction": {"r²SCAN": 1.4, "PBEsol": -0.0, "RPBE": 2.4, "spread": 2.4}, "perfect crystal": {"r²SCAN": -3.1, "PBEsol": -5.6, "RPBE": -2.4, "spread": 3.2}}}}, "structures": {"of": "S in place of Rh, with one Rh vacancy, at the interface, relaxed in r²SCAN", "cell_A": [[-2.6874, 9.3093, 0.0], [-10.7495, 0.0, 0.0], [0.4083, 1.3822, 21.9983]], "interface_at_z_A": 11.0, "symbols": "Ti N Ti N Ti N Ti N Ti N Ti N Ti N Ti N Ti N Ti N Ti N Rh Rh Rh Rh Rh Rh Rh Rh Rh Rh Rh Rh Rh Rh Rh Rh Ti N Ti N Ti N Ti N Ti N Ti N Ti N Ti N Ti N Ti N Ti N Ti N Ti N Ti N Ti N Ti N Ti N Ti N Ti N Ti N Ti N Ti N Ti N Ti N Ti N Ti N Ti N Ti N Ti N Ti N Ti N Ti N Ti N Rh Rh Rh Rh Rh Rh Rh Rh Rh Rh Rh Rh Rh Rh Rh Rh Rh Rh Rh Rh Rh Rh Rh Rh Rh Rh Rh Rh Rh Rh Rh Rh Rh Rh Rh Rh Rh Rh Rh Rh Rh Rh Rh Rh Rh Rh Rh Rh Rh Rh Rh Rh Rh Rh Rh Rh Rh Rh Rh Rh Rh Rh Rh Rh Rh Rh Rh Rh Rh Rh Rh Rh Rh Rh Rh Rh Rh Rh S", "lowest_form_A": [[7.89, -3.77, 18.52], [9.98, -4.24, 18.52], [10.33, -2.04, 18.58], [1.68, -2.5, 18.47], [9.61, -6.38, 18.53], [11.68, -6.76, 18.55], [12.03, -4.56, 18.64], [3.41, -5.01, 18.53], [3.79, -2.94, 18.59], [5.83, -3.29, 18.49], [8.59, 0.44, 18.55], [10.68, 0.02, 18.56], [3.0, -7.14, 18.62], [5.12, -7.55, 18.54], [5.5, -5.48, 18.55], [7.53, -5.84, 18.49], [2.09, -0.39, 18.62], [4.13, -0.77, 18.51], [7.22, -7.97, 18.54], [6.56, 0.89, 18.38], [6.18, -1.16, 18.54], [8.28, -1.7, 18.51], [5.76, -7.29, 20.66], [4.38, -4.93, 20.77], [3.11, -2.59, 20.96], [1.81, -0.27, 21.0], [8.55, -7.26, 20.82], [7.18, -5.03, 20.66], [5.83, -2.7, 20.61], [4.49, -0.32, 20.63], [11.23, -7.2, 20.64], [9.87, -4.83, 20.61], [8.54, -2.48, 20.64], [7.21, -0.22, 20.82], [3.15, -7.24, 21.02], [12.56, -4.92, 21.0], [11.26, -2.58, 20.88], [9.95, -0.22, 20.7], [1.68, -2.5, 12.09], [3.78, -2.92, 12.2], [4.13, -0.8, 12.12], [6.25, -1.22, 12.16], [3.41, -5.01, 12.1], [5.49, -5.44, 12.2], [5.87, -3.34, 12.13], [7.94, -3.75, 12.3], [8.32, -1.74, 11.8], [10.36, -2.06, 12.28], [5.11, -7.56, 12.12], [7.19, -7.98, 12.19], [7.57, -5.87, 12.12], [9.64, -6.3, 12.24], [10.0, -4.17, 12.03], [12.09, -4.58, 12.32], [9.31, -8.4, 12.14], [8.66, 0.46, 12.16], [11.73, -6.61, 12.1], [3.06, -7.16, 12.16], [10.7, 0.06, 12.13], [2.08, -0.4, 12.19], [3.77, -2.92, 14.3], [5.85, -3.33, 14.26], [6.24, -1.22, 14.26], [8.29, -1.64, 14.26], [5.47, -5.45, 14.31], [7.56, -5.87, 14.26], [7.92, -3.73, 14.29], [10.0, -4.18, 14.29], [10.35, -2.06, 14.29], [1.69, -2.49, 14.27], [7.18, -7.99, 14.28], [6.59, 0.9, 14.21], [9.65, -6.27, 14.29], [11.72, -6.72, 14.26], [12.08, -4.58, 14.31], [3.4, -5.03, 14.27], [8.66, 0.45, 14.27], [10.73, 0.05, 14.27], [3.04, -7.14, 14.31], [5.11, -7.57, 14.25], [2.05, -0.39, 14.3], [4.14, -0.8, 14.24], [5.83, -3.31, 16.39], [7.92, -3.76, 16.43], [8.29, -1.67, 16.41], [10.36, -2.08, 16.45], [7.55, -5.86, 16.38], [9.63, -6.3, 16.42], [10.0, -4.2, 16.43], [12.07, -4.62, 16.47], [1.69, -2.49, 16.43], [3.76, -2.9, 16.43], [6.58, 0.89, 16.33], [8.65, 0.46, 16.41], [11.7, -6.73, 16.41], [3.03, -7.15, 16.45], [3.39, -5.03, 16.42], [5.47, -5.45, 16.43], [10.72, 0.04, 16.41], [2.05, -0.37, 16.44], [5.1, -7.57, 16.4], [7.18, -7.98, 16.41], [4.13, -0.78, 16.38], [6.21, -1.22, 16.4], [4.01, -0.13, 0.96], [5.36, -7.11, 0.98], [4.04, -4.77, 1.07], [2.71, -2.42, 1.14], [6.72, -0.1, 1.0], [8.06, -7.09, 0.98], [6.72, -4.79, 0.92], [5.36, -2.46, 0.94], [9.4, -0.11, 1.06], [10.73, -7.09, 1.03], [9.4, -4.74, 0.98], [8.07, -2.42, 0.98], [1.37, -0.1, 1.17], [2.71, -7.1, 1.18], [12.11, -4.77, 1.17], [10.76, -2.44, 1.11], [5.35, -0.9, 3.19], [6.7, -7.88, 3.21], [5.37, -5.56, 3.22], [4.04, -3.22, 3.26], [8.03, -0.89, 3.21], [9.37, -7.88, 3.19], [8.03, -5.55, 3.17], [6.7, -3.24, 3.14], [10.74, -0.89, 3.27], [12.07, -7.88, 3.26], [10.71, -5.55, 3.24], [9.37, -3.22, 3.2], [2.7, -0.89, 3.3], [4.05, -7.88, 3.34], [2.7, -5.54, 3.31], [1.35, -3.21, 3.29], [6.67, -1.69, 5.38], [8.02, -8.67, 5.42], [6.68, -6.36, 5.45], [5.35, -4.01, 5.46], [9.37, -1.68, 5.4], [10.71, -8.67, 5.4], [9.36, -6.35, 5.39], [8.02, -4.01, 5.37], [1.33, -1.65, 5.48], [2.66, -8.65, 5.47], [12.07, -6.34, 5.42], [10.72, -4.0, 5.39], [4.02, -1.67, 5.52], [5.36, -8.66, 5.56], [4.03, -6.33, 5.52], [2.68, -3.99, 5.49], [8.0, -2.45, 7.54], [6.69, -0.19, 7.58], [8.02, -7.13, 7.66], [6.67, -4.82, 7.6], [10.69, -2.45, 7.56], [9.36, -0.14, 7.61], [10.75, -7.13, 7.6], [9.36, -4.78, 7.51], [2.66, -2.42, 7.73], [1.27, -0.09, 7.76], [2.63, -7.09, 7.64], [12.04, -4.77, 7.56], [5.34, -2.47, 7.71], [3.97, -0.15, 7.8], [5.33, -7.11, 7.84], [4.03, -4.76, 7.73], [9.32, -3.24, 9.69], [8.07, -5.51, 9.75], [11.93, -3.22, 9.78], [10.46, -0.97, 9.81], [11.38, -8.23, 10.09], [10.71, -5.52, 9.76], [3.95, -3.09, 10.1], [2.38, -0.74, 10.11], [3.49, -7.81, 10.08], [2.56, -5.46, 9.75], [6.75, -3.3, 9.75], [5.82, -0.93, 10.11], [6.86, -7.96, 10.09], [5.31, -5.58, 10.09], [9.22, -8.16, 9.39]], "top_of_the_easiest_route_A": [[7.89, -3.77, 18.52], [9.98, -4.24, 18.52], [10.33, -2.04, 18.58], [1.68, -2.5, 18.47], [9.61, -6.38, 18.53], [11.68, -6.76, 18.55], [12.03, -4.56, 18.64], [3.41, -5.01, 18.53], [3.79, -2.94, 18.59], [5.83, -3.29, 18.49], [8.59, 0.44, 18.55], [10.68, 0.02, 18.56], [3.0, -7.14, 18.62], [5.12, -7.55, 18.54], [5.5, -5.48, 18.55], [7.53, -5.84, 18.49], [2.09, -0.39, 18.62], [4.13, -0.77, 18.51], [7.22, -7.97, 18.54], [6.56, 0.89, 18.38], [6.18, -1.16, 18.54], [8.28, -1.7, 18.51], [5.76, -7.29, 20.66], [4.38, -4.93, 20.77], [3.11, -2.59, 20.96], [1.81, -0.27, 21.0], [8.55, -7.26, 20.82], [7.18, -5.03, 20.66], [5.83, -2.7, 20.61], [4.49, -0.32, 20.63], [11.23, -7.2, 20.64], [9.87, -4.83, 20.61], [8.54, -2.48, 20.64], [7.21, -0.22, 20.82], [3.15, -7.24, 21.02], [12.56, -4.92, 21.0], [11.26, -2.58, 20.88], [9.95, -0.22, 20.7], [1.72, -2.53, 12.12], [3.78, -2.95, 12.19], [4.13, -0.79, 12.12], [6.22, -1.25, 12.23], [3.39, -5.07, 12.09], [5.49, -5.48, 12.2], [5.82, -3.36, 12.11], [7.96, -3.82, 12.1], [8.29, -1.74, 12.04], [10.36, -2.07, 12.15], [5.1, -7.54, 12.14], [7.19, -8.01, 12.16], [7.6, -5.97, 12.11], [9.7, -6.34, 12.29], [10.06, -4.21, 12.16], [12.09, -4.62, 12.29], [9.32, -8.49, 12.06], [8.7, 0.51, 12.16], [11.73, -6.66, 12.22], [3.08, -7.14, 12.31], [10.78, 0.11, 12.12], [2.08, -0.41, 12.19], [3.78, -2.93, 14.31], [5.85, -3.36, 14.25], [6.22, -1.23, 14.27], [8.3, -1.66, 14.23], [5.48, -5.46, 14.3], [7.56, -5.89, 14.24], [7.93, -3.78, 14.27], [10.01, -4.19, 14.26], [10.36, -2.06, 14.26], [1.7, -2.5, 14.26], [7.19, -8.01, 14.29], [6.59, 0.87, 14.23], [9.63, -6.33, 14.29], [11.72, -6.74, 14.3], [12.09, -4.59, 14.33], [3.41, -5.04, 14.28], [8.68, 0.44, 14.27], [10.74, 0.04, 14.27], [3.05, -7.16, 14.34], [5.12, -7.58, 14.28], [2.06, -0.41, 14.31], [4.14, -0.81, 14.26], [5.84, -3.32, 16.38], [7.92, -3.77, 16.41], [8.29, -1.68, 16.38], [10.36, -2.08, 16.42], [7.55, -5.87, 16.37], [9.63, -6.31, 16.43], [10.0, -4.21, 16.39], [12.07, -4.62, 16.47], [1.69, -2.5, 16.42], [3.76, -2.91, 16.43], [6.58, 0.87, 16.36], [8.65, 0.45, 16.41], [11.7, -6.73, 16.42], [3.03, -7.16, 16.48], [3.4, -5.04, 16.43], [5.47, -5.45, 16.43], [10.73, 0.04, 16.42], [2.05, -0.38, 16.44], [5.11, -7.58, 16.41], [7.18, -7.99, 16.41], [4.12, -0.79, 16.38], [6.21, -1.23, 16.41], [4.0, -0.12, 0.97], [5.36, -7.09, 0.97], [4.04, -4.75, 1.06], [2.7, -2.41, 1.14], [6.71, -0.09, 1.01], [8.06, -7.08, 0.99], [6.72, -4.78, 0.92], [5.36, -2.44, 0.96], [9.39, -0.1, 1.06], [10.72, -7.07, 1.03], [9.39, -4.72, 0.97], [8.06, -2.4, 1.0], [1.36, -0.09, 1.16], [2.7, -7.08, 1.17], [12.1, -4.76, 1.16], [10.74, -2.43, 1.11], [5.35, -0.87, 3.22], [6.69, -7.85, 3.2], [5.37, -5.53, 3.21], [4.04, -3.2, 3.26], [8.02, -0.87, 3.22], [9.37, -7.85, 3.21], [8.03, -5.53, 3.17], [6.69, -3.21, 3.17], [10.72, -0.87, 3.27], [12.06, -7.86, 3.26], [10.7, -5.52, 3.24], [9.36, -3.2, 3.23], [2.68, -0.86, 3.3], [4.03, -7.85, 3.3], [2.69, -5.52, 3.3], [1.33, -3.19, 3.28], [6.67, -1.65, 5.41], [8.0, -8.61, 5.42], [6.67, -6.29, 5.46], [5.35, -3.97, 5.46], [9.37, -1.65, 5.43], [10.71, -8.62, 5.42], [9.36, -6.3, 5.4], [8.02, -3.97, 5.41], [1.32, -1.63, 5.48], [2.65, -8.63, 5.47], [12.06, -6.3, 5.42], [10.72, -3.97, 5.4], [4.0, -1.63, 5.48], [5.35, -8.61, 5.51], [4.02, -6.29, 5.49], [2.69, -3.95, 5.46], [8.02, -2.43, 7.6], [6.64, -0.04, 7.54], [7.99, -7.05, 7.62], [6.68, -4.75, 7.66], [10.7, -2.4, 7.6], [9.36, -0.12, 7.67], [10.73, -7.07, 7.64], [9.36, -4.73, 7.59], [2.65, -2.39, 7.72], [1.28, -0.09, 7.71], [2.66, -7.1, 7.62], [12.11, -4.74, 7.52], [5.31, -2.41, 7.62], [3.97, -0.08, 7.74], [5.36, -7.05, 7.78], [4.0, -4.73, 7.79], [8.38, -4.79, 10.12], [7.82, -0.89, 9.68], [9.31, -7.76, 9.74], [11.88, -3.33, 9.74], [10.31, -1.37, 10.12], [11.99, -8.18, 10.14], [3.83, -3.2, 10.06], [2.36, -0.88, 10.1], [3.85, -7.86, 9.86], [2.27, -5.73, 9.83], [6.54, -3.13, 9.74], [5.27, -0.85, 9.88], [6.63, -7.87, 10.06], [5.26, -5.54, 10.09], [10.6, -5.26, 9.47]]}, "run_times": ["search for forms and paths on the learned potential PET-MAD, 26 runs (107 to 185 atoms): 2 to 2,146 s each on 8 vCPUs (AMD EPYC, Intel Xeon).", "search for forms and paths on the learned potential PET-MAD, 2 runs (183 to 185 atoms): 7,189 to 11,988 s each on 16 vCPUs (AMD EPYC).", "force constants on the learned potential PET-MAD, from which DFT's optimiser starts, 18 runs (183 to 185 atoms): 86 to 421 s each on 8 vCPUs (AMD EPYC, Intel Xeon).", "r²SCAN relaxations of forms, paths and saddles in the DFT code, 21 runs (183 to 185 atoms): 20 to 211 s each on one H100.", "r²SCAN single point, with a search for lower electronic states, in the DFT code, 25 runs (107 to 185 atoms): 36 to 70 s each on one H100.", "PBEsol stresses of the perfect crystal, for its lattice, in the DFT code (1 atoms): 6 s on 16 vCPUs (AMD EPYC).", "PBEsol single point, with a search for lower electronic states, in the DFT code, 9 runs (107 to 185 atoms): 23 to 45 s each on one H100.", "RPBE stresses of the perfect crystal, for its lattice, in the DFT code (1 atoms): 5 s on 16 vCPUs (AMD EPYC).", "RPBE single point, with a search for lower electronic states, in the DFT code, 9 runs (107 to 185 atoms): 24 to 75 s each on one H100.", "r²SCAN single point, with a search for lower electronic states, in the DFT code (184 atoms): 64 s on one H200.", "PBEsol single point, with a search for lower electronic states, in the DFT code, 2 runs (108 to 184 atoms): 21 to 29 s each on one H200.", "RPBE single point, with a search for lower electronic states, in the DFT code, 2 runs (108 to 184 atoms): 22 to 34 s each on one H200.", "r²SCAN relaxations of forms, paths and saddles in the DFT code, 18 runs (107 to 109 atoms): 94 to 2,979 s each on 8 vCPUs (AMD EPYC, Intel Xeon).", "r²SCAN single point, with a search for lower electronic states, in the DFT code, 2 runs (108 to 109 atoms): 360 to 570 s each on 16 vCPUs (AMD EPYC, Intel Xeon).", "PBEsol single point, with a search for lower electronic states, in the DFT code, 2 runs (108 to 109 atoms): 244 to 391 s each on 16 vCPUs (Intel Xeon).", "RPBE single point, with a search for lower electronic states, in the DFT code, 2 runs (108 to 109 atoms): 370 to 612 s each on 16 vCPUs (AMD EPYC, Intel Xeon)."]}